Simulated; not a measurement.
{"reaction": "MoCp2Cl2 + BH3 → MoHCp2Cl + BH2Cl", "what": "Exchange of ligands in the gas: Cl on Mo changes places with H on the B of BH3.", "abbreviations": {"Cp": "cyclopentadienyl, C5H5"}, "about": "One reaction of two uncharged molecules in the gas. The first is a precursor for atomic layer or chemical vapour deposition, a fragment of one or the product of its earlier exchanges, and the other a co-reactant, etchant, by-product or radical that it may meet. Such reactions run where doses overlap, and are only analogues of those on a surface. The reaction was listed by rule, so the same pair may react faster in another way, and its molecules may never have been made. Each is taken as a monomer, though some, such as BH3 and many of Al's, dimerise. Formulas show which atoms are joined, and no multiple bonds.", "method": {"program": "PySCF 2.15.1, in Gaussian basis sets with density fitting. Elements beyond Kr have scalar-relativistic core potentials, and lighter ones no relativity.", "search": "The learned potential OrbMol-v2 searched each molecule's shapes, conformers and spins. It sought the path from random guesses with the bonds half made, and by drawing the free molecules together, and followed each saddle down on both sides. Isomers of one complex are taken to interconvert freely.", "structures": "The lowest few forms of each molecule and the lowest path's saddles were relaxed in ωB97X-D3(BJ), in def2-TZVP with def2-SVP on C and H. So were that path's intermediates, and the reactants' complex and the deepest one where the potential binds them by over 34 kJ/mol, in one whole spin. That functional also gave the harmonic vibrations (by finite differences), the dipoles, the Mayer bond orders and the Hirshfeld charges, whose free atoms are spherical, spin-restricted Hartree–Fock ones.", "energies": "Single points on those structures in def2-TZVPD, with no counterpoise correction. ωB97M-V is the main method, and each molecule has the spin that is lowest in it. Open shells are unrestricted, and so is a singlet saddle, pair's complex or molecule with a partly filled d shell, where ωB97X-D3(BJ) finds that lower. Those states were tested for stability only in that functional, from which the others start. The d⁰ molecules of Cr, Ru and Os were tested too, unless a doubt says otherwise, but are taken as open shells only where all four functionals prefer that by 8 kJ/mol or more, since exact exchange favours it. Other singlet molecules are restricted and untested. r²SCAN has no exact exchange, and usually puts barriers too low. Spin–orbit coupling is left out, but for the levels of free O, OH and halogen atoms, which are from separate first-order PBE0 runs in our DFT code.", "thermal_terms": "Ideal gases at 1 bar, of rigid rotors with unscaled harmonic vibrations, each in one conformer. The entropy of modes under about 100 cm⁻¹ is damped by Grimme's formula. All the methods share these terms.", "rates": "Transition-state theory from the free reactants over each saddle, with Eckart's tunnelling. That is in series with their meeting, as hard spheres 5 Å across, and with the products' parting, by detailed balance with such a meeting (or for a single product, with its falling apart at kT/h). They're forward rates, in the limit of high pressure, with any complex in a steady state. An error of 10 kJ/mol changes one eightfold at 300 °C. The shared entropies' error can be tenfold too, and isn't in the spread."}, "known_errors": ["Against measurements on small molecules, ωB97M-V missed three of our five marks. Its reaction enthalpies are off by 7 kJ/mol on average (8%) in 27 cases with no transition metal, which passed, and by 20 (24%) in 14 with one, which missed. Its 16 rates of abstraction are off threefold on average, which passed. Its 12 other rates are off twentyfold, and their changes between like cases by 106%, which missed. The worst are its only two of transition metals: Ti(NMe2)4 with NH3 is ten million times too slow, for no known reason, and Fe(CO)4 with H2, which changes spin, 20,000 times too fast. Its 20 activation energies are off by 7 kJ/mol (42%), which missed. In that order CCSD(T), which lacks that Ti case, is off by 6%, 16%, elevenfold, eightfold and 21%. Four more cases have no calculated rate. Nearly all the rates are of silanes and germanes, and none is of Mo, W, Ru, Rh or Ir, nor of an exchange between centres, a silylation, an addition to an oxo or a transfer of O.", "In 47 random cases with a rate, most of them small, a separate search from other random starts gave one over ten times higher in 1 (2%), by 300,000 times, and over ten times lower in 2.", "DFT refines only the potential's lowest saddle for a stage, unless that fails. "], "molecules": {"MoCp2Cl2": {"spin": "singlet", "reacting_bonds": ["Mo–Cl 2.44 Å, order 0.91"], "charges_e": ["Mo +0.50"], "dipole_D": 7.45, "symmetry_number": 1}, "BH3": {"spin": "singlet", "reacting_bonds": ["B–H 1.20 Å, order 0.98"], "charges_e": ["B +0.18"], "dipole_D": 0.0, "symmetry_number": 6}, "MoHCp2Cl": {"spin": "singlet", "reacting_bonds": ["Mo–H 1.65 Å, order 0.84"], "charges_e": ["Mo +0.43"], "dipole_D": 5.06, "symmetry_number": 1}, "BH2Cl": {"spin": "singlet", "reacting_bonds": ["B–Cl 1.74 Å, order 1.32"], "charges_e": ["B +0.17"], "dipole_D": 0.64, "symmetry_number": 2}}, "reaction_enthalpy_at_298_K_kJ_mol": {"ωB97M-V": -51.6, "PW6B95-D3(BJ)": -50.5, "PBE0-D3(BJ)": -60.2, "r²SCAN-D4": -56.6, "range": "9.7 kJ/mol, 18% of their mean size", "signs": "agree"}, "of_which_zero_point_kJ_mol": 3.7, "ωB97M-V_reaction_free_energy_at_1_bar_kJ_mol": {"100 °C": -53.5, "200 °C": -53.8, "300 °C": -54.1, "400 °C": -54.3}, "paths": [{"whole_spin": "singlet", "tries": 256, "path": "The lowest found. A lower one may exist.", "stages": [{"saddle_between": "the reactants' complex and the products' complex, by descents in DFT", "imaginary_mode_cm-1": "509i", "enthalpy_over_the_free_reactants_at_298_K_kJ_mol": {"ωB97M-V": 44.3, "PW6B95-D3(BJ)": 34.6, "PBE0-D3(BJ)": 31.4, "r²SCAN-D4": 34.1, "range": "12.9 kJ/mol, 36% of their mean size", "signs": "agree"}, "of_which_zero_point_kJ_mol": 9.6, "entropy_at_298_K_J_mol_K": -152.6, "parting": ["Mo–Cl 3.12 Å, order 0.26", "B–H 1.23 Å, order 0.72"], "forming": ["Mo–H 2.25 Å, order 0.20", "B–Cl 1.92 Å, order 0.84"], "charge_on_the_first_reactants_atoms_e": 0.43, "structure_Å": "Mo 0.00 0.00 0.00; C -1.24 -1.75 -0.62; H -0.98 -2.78 -0.35; C -2.07 -0.84 0.10; H -2.60 -1.06 1.02; C -2.15 0.39 -0.63; H -2.69 1.29 -0.35; C -1.44 0.19 -1.85; H -1.24 0.97 -2.59; C -0.88 -1.10 -1.84; H -0.22 -1.50 -2.61; C 0.78 -0.83 1.92; H 1.00 -1.88 2.05; C 1.71 0.19 1.52; H 2.74 0.02 1.20; C 1.06 1.44 1.54; H 1.49 2.37 1.17; C -0.29 1.24 1.90; H -1.05 2.02 1.98; C -0.46 -0.16 2.19; H -1.35 -0.62 2.60; Cl 1.84 -1.31 -0.96; Cl 1.89 1.76 -1.76; B 0.39 2.87 -1.30; H -0.23 3.16 -2.30; H -0.32 2.15 -0.59; H 0.76 3.81 -0.63"}], "lowest_complexes_found": [{"what": "the products' complex", "enthalpy_over_the_free_reactants_at_298_K_kJ_mol": {"ωB97M-V": -113.9, "PW6B95-D3(BJ)": -114.0, "PBE0-D3(BJ)": -127.8, "r²SCAN-D4": -117.9, "range": "13.9 kJ/mol, 12% of their mean size", "signs": "agree"}, "entropy_at_298_K_J_mol_K": -158.5, "parting": ["Mo–Cl 4.07 Å, order 0.00", "B–H 2.88 Å, order 0.00"], "forming": ["Mo–H 1.65 Å, order 0.83", "B–Cl 1.85 Å, order 1.01"], "other_bonds_between_the_two": ["Cl–B 2.01 Å, order 0.66"], "charge_on_the_first_reactants_atoms_e": 0.27}, {"what": "the reactants' complex", "enthalpy_over_the_free_reactants_at_298_K_kJ_mol": {"ωB97M-V": -80.2, "PW6B95-D3(BJ)": -85.2, "PBE0-D3(BJ)": -87.9, "r²SCAN-D4": -83.9, "range": "7.7 kJ/mol, 9% of their mean size", "signs": "agree"}, "entropy_at_298_K_J_mol_K": -154.0, "parting": ["Mo–Cl 2.46 Å, order 0.75", "B–H 1.21 Å, order 0.94"], "forming": ["Mo–H 3.47 Å, order 0.00", "B–Cl 2.02 Å, order 0.63"], "charge_on_the_first_reactants_atoms_e": 0.4}]}], "rates": {"°C": [100, 200, 300, 400], "log10_rate_constant_cm3_per_molecule_and_s": {"ωB97M-V": [-20.6, -19.2, -18.2, -17.5], "PW6B95-D3(BJ)": [-19.2, -18.1, -17.3, -16.8], "PBE0-D3(BJ)": [-18.8, -17.7, -17.0, -16.5], "r²SCAN-D4": [-19.1, -18.0, -17.3, -16.7], "range": [1.8, 1.5, 1.2, 1.0]}, "ωB97M-V_log10_chance_per_collision": [-11.3, -10.0, -9.1, -8.4], "ωB97M-V_limited_at_300_°C_by": "a saddle", "ωB97M-V_tunnelling_factor_at_the_highest_saddle": [1.2, 1.1, 1.1, 1.1]}, "run_times": ["search over shapes, conformers and spins, with the learned potential OrbMol-v2, 4 runs (4 to 23 atoms): 12 to 338 s each on 4 vCPUs (AMD EPYC).", "ωB97X-D3(BJ) relaxations and vibrations, and single points in four functionals, in PySCF (23 atoms): 3,498 s on 16 vCPUs (Intel Xeon).", "ωB97X-D3(BJ) relaxations and vibrations, and single points in four functionals, in PySCF, 2 runs (4 atoms): 14 to 18 s each on 4 vCPUs (AMD EPYC).", "ωB97X-D3(BJ) relaxations and vibrations, and single points in four functionals, in PySCF (23 atoms): 3,878 s on 8 vCPUs (AMD EPYC).", "search for a reaction's path, with the learned potential OrbMol-v2, 2 runs (27 atoms): 2,038 to 2,085 s each on 16 vCPUs (AMD EPYC).", "ωB97X-D3(BJ) saddle search and vibrations, and single points in four functionals, in PySCF (27 atoms): 7,355 s on 16 vCPUs (Intel Xeon).", "ωB97X-D3(BJ) relaxation of a complex, its vibrations, and single points in four functionals, in PySCF, 2 runs (27 atoms): 3,374 to 3,628 s each on 16 vCPUs (AMD EPYC)."]}